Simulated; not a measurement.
{"material": "P-4m2 InGaSb₂(100) [zincblende (110)] on P6₃/mmc SrCuAs(10-10)", "family": "junctions of semiconductors and insulators", "design": {"substrate": "SrCuAs", "film": "InGaSb2", "fit": 1}, "method": "One abrupt interface between two stoichiometric slabs in vacuum, at 0 K, with the film strained to the substrate. Indices are on the axes of each space group's standard setting. Each crystal was relaxed beforehand in r²SCAN+rVV10 in VASP. The learned potential PET-MAD ranked its faces and endings, and with D3 chose the arrangement, and but for magnetic metals and some other magnets set the film's thinning and inner displacements and each slab's far face, which DFT holds as they are. r²SCAN+rVV10 in our DFT code (PAW, 480 eV, dipole correction) relaxed up to 6 Å on each side of the interface, and the same atoms of each slab alone, for up to three pairs of endings. The values are those of the pair with the highest work of separation less the cost of its two cuts, which is the potential's less what the bare slabs gain in DFT. Band edges are those of the unstrained bulk crystals in HSE06, plus any spin–orbit shift from r²SCAN in VASP, lined up by the atoms' potentials in each slab's middle, and followed to the interface along any field there.", "check_against_measurements": {"summary": "The valence offsets were compared with published measurements on 103 pairs, whatever face was measured, and the conduction offsets on 40, many of them derived from measured gaps. They were 0.91 and 0.93 eV off (root mean square). Half of the valence offsets were within 0.38 eV, but 19 missed by over 1 eV, and the worst by 3.9 eV. Sorted afterwards, those with a face that is said to be made neutral by a partly filled plane, or with a warning of a field, did no better than predicting no change, and those with a gap of over 6 eV were about 1.2 eV off. The work and the dipole are unchecked. About a fifth of the library was added after this comparison: most of its magnets, ordered alloys and semimetals, every crystal of over 24 atoms, and those with Pr, Nd or a noble gas.", "properties": {"valence offset": {"bar": "missed, with a mean error in a change of 0.92 eV, against a bar of 0.35 and 1.76 for predicting no change", "least_change_taken_as_resolved": "0.95 eV"}, "conduction offset": {"bar": "missed, with a mean error in a change of 0.70 eV, against a bar of 0.35 and 1.42 for predicting no change", "least_change_taken_as_resolved": "0.95 eV"}}}, "warnings": ["Under this face, InGaSb₂'s ordered cell has planes with unlike shares of In and Ga, where a random alloy's are alike. So its bare levels and the values belong to this ordering and ending, and needn't be the alloy's.", "InGaSb₂ is a small ordered cell, which stands for a crystal whose mixed atoms are usually disordered. Its gap and band edges may differ from a random one's by a few tenths of an eV.", "Nothing tests how far the two crystals would react in time, or whether this interface could be grown. Other faces, endings or oxygen contents can give very different values."], "caution": "Some of these results are doubtful; see the notes after them.", "substrate": {"formula": "SrCuAs", "space_group": "P6_3/mmc", "lattice_lengths_A": [4.242, 4.242, 8.512], "face": "(10-10)", "cells_in_the_ending": 1, "outer_planes_before_relaxing": "Cu, As at 1.2 Å, Sr₂ at 2.4 Å", "on_the_relaxed_bare_face": "each element's outermost atom lies at a depth of 0.0 Å for Cu, 0.8 Å for As and 2.1 Å for Sr", "hse06_gap_eV": 0.52, "r2scan_rvv10_gap_without_spin_orbit_coupling_eV": 0.11, "spin_orbit_coupling_included": true, "bare_ionisation_energy_eV": 3.52, "bare_electron_affinity_eV": 3.0}, "film": {"formula": "InGaSb2", "space_group": "P-4m2", "lattice_lengths_A": [4.445, 4.445, 6.388], "face": "(100)", "cells_in_the_ending": 1, "outer_planes_before_relaxing": "InSb, GaSb at 2.2 Å", "on_the_relaxed_bare_face": "each element's outermost atom lies at a depth of 0.0 Å for Sb, 0.8 Å for In and 2.4 Å for Ga", "note": "The lattice lengths are the unstrained crystal's, and the bare levels the strained film's.", "hse06_gap_eV": 0.11, "r2scan_rvv10_gap_without_spin_orbit_coupling_eV": 0.06, "spin_orbit_coupling_included": true, "bare_ionisation_energy_eV": 4.36, "bare_electron_affinity_eV": 4.24}, "fit": "4 cells of InGaSb₂(100) on 3 of SrCuAs(10-10), with [010] along [0001], in 108.3 Å² and 188 atoms; the film is strained by −0.4% and −4.2% in the plane and +1.4% along its normal", "values": {"valence_offset_eV": -0.03, "conduction_offset_eV": -0.44, "work_of_separation_J_per_m2": 0.81, "shortest_distance_across_A": 2.55, "interface_dipole_eV": 0.8, "alignment": "between types I and II, as the two valence edges are nearly level"}, "standard_errors": {"valence_offset_eV": 0.2, "conduction_offset_eV": 0.2, "interface_dipole_eV": 0.2}, "definitions": {"valence_offset_eV": "The film's valence edge less the substrate's.", "conduction_offset_eV": "The film's conduction edge less the substrate's.", "work_of_separation_J_per_m2": "The energy to part the interface into two relaxed slabs, with the film still strained.", "shortest_distance_across_A": "The shortest distance between an atom of the substrate and one of the film.", "interface_dipole_eV": "How far joining raises the film's levels against the substrate's, from where a common vacuum level puts them.", "standard_errors": "Rough allowances for tied endings, a field in a slab, charge in r²SCAN's bands or a semimetal's gap on the k-mesh. They aren't statistical, and leave out the method's own error."}, "search": ["the learned potential PET-MAD, with D3's dispersion, relaxed 32 placings of 2 pairs of endings, and has a work of separation of 0.89 J/m² for this one", "SrCuAs ends, before relaxing and in one cell of its face, in Cu, As at 1.2 Å, Sr₂ at 2.4 Å", "InGaSb₂ ends, before relaxing and in one cell of its face, in InSb, GaSb at 2.2 Å", "InGaSb₂'s indices are on its ordered cell's axes, and its (100) is the (110) face of its parent zincblende"], "other_endings": ["in the same DFT with InGaSb₂ ending in GaSb, InSb at 2.2 Å, which ranks 0.17 J/m² behind: valence offset −0.37 eV, conduction offset −0.79 eV, dipole +0.61 eV and work of separation 0.64 J/m², with a bare ionisation energy of 4.51 eV for InGaSb₂ and Ga–Cu nearest across (its joined cell's furthest atom, of Ga, moved 0.80 Å; less sure, for charge in r²SCAN's own bands)"], "bonding": "shortest distance across 2.55 Å (Sb–Cu, the film's atom first); contacts within 1.17 times their covalent radii and 0.7 Å of both atoms' shortest: Sb–Cu 5.5 per nm² at 2.55–2.99 Å, In–Cu 2.8 per nm² at 2.63–2.89 Å, In–As 1.8 per nm² at 2.74–2.95 Å, Ga–Cu 0.9 per nm² at 2.78 Å, Sb–As 0.9 per nm² at 2.82 Å, Sb–Sr 1.8 per nm² at 3.35–3.38 Å, In–Sr 3.7 per nm² at 3.43–3.64 Å", "structure": {"cell_A": [[0.0, 8.512, 0.0], [-12.726, 0.0, 0.0], [0.0, 0.0, 57.6]], "symbols": "Cu As Sr Sr Cu As Cu As Sr Sr Cu As Cu As Sr Sr Cu As Cu As Sr Sr Cu As Cu As Sr Sr Cu As Cu As Sr Sr As Cu Cu As Sr Sr Cu As Cu As Sr Sr Cu As Cu As Sr Sr Cu As Cu As Sr Sr Cu As Cu As Sr Sr Cu As Cu As Sr Sr As Cu Cu As Sr Sr Cu As Cu As Sr Sr Cu As Cu As Sr Sr Cu As Cu As Sr Sr Cu As Cu As Sr Sr Cu As Cu As Sr Sr As Cu Ga Sb In Sb Ga Sb In Sb Ga Sb In Sb Ga Sb In Sb Ga Sb In Sb Ga Sb In Sb Ga Sb In Sb Ga Sb In Sb Ga Sb In Sb Ga Sb In Sb Ga Sb In Sb Ga Sb In Sb Ga Sb In Sb Ga Sb In Sb Ga Sb In Sb Ga Sb In Sb Ga Sb In Sb Ga Sb In Sb Ga Sb In Sb Ga Sb In Sb", "substrate_atoms": 108, "positions_from_the_learned_potential_A": [[-6.36, 6.38, 6.7], [-8.48, 6.38, 7.53], [-6.36, 0.02, 8.81], [-6.36, 4.23, 8.8], [-4.24, 6.38, 9.97], [-4.24, 2.13, 9.93], [-6.36, 2.13, 11.2], [-6.36, 6.38, 11.18], [-8.48, 0.0, 12.41], [-8.48, 4.26, 12.41], [-6.36, 6.38, 13.64], [-6.36, 2.13, 13.64], [-8.48, 2.13, 14.86], [-8.48, 6.38, 14.86], [-6.36, 0.0, 16.09], [-6.36, 4.26, 16.09], [-4.24, 6.38, 17.31], [-4.24, 2.13, 17.31], [-6.36, 2.13, 18.54], [-6.36, 6.38, 18.54], [-8.48, 0.0, 19.76], [-8.48, 4.26, 19.76], [-6.36, 6.38, 20.99], [-6.36, 2.13, 20.99], [-8.48, 2.13, 22.21], [-8.48, 6.38, 22.21], [-6.37, 8.5, 23.45], [-6.37, 4.27, 23.44], [-4.26, 6.41, 24.65], [-4.25, 2.12, 24.65], [-6.37, 2.18, 25.83], [-6.38, 6.38, 25.84], [-8.44, 8.43, 27.16], [-8.53, 4.27, 27.23], [-6.34, 2.19, 28.2], [-10.6, 3.31, 30.11], [-2.12, 6.38, 6.7], [-4.24, 6.38, 7.53], [-2.12, 0.02, 8.81], [-2.12, 4.23, 8.8], [-0.0, 6.38, 9.97], [-12.72, 2.13, 9.93], [-2.12, 2.13, 11.2], [-2.12, 6.38, 11.18], [-4.24, 0.0, 12.41], [-4.24, 4.26, 12.41], [-2.12, 6.38, 13.64], [-2.12, 2.13, 13.64], [-4.24, 2.13, 14.86], [-4.24, 6.38, 14.86], [-2.12, 0.0, 16.09], [-2.12, 4.26, 16.09], [-0.0, 6.38, 17.31], [-0.0, 2.13, 17.31], [-2.12, 2.13, 18.54], [-2.12, 6.38, 18.54], [-4.24, 0.0, 19.76], [-4.24, 4.26, 19.76], [-2.12, 6.38, 20.99], [-2.12, 2.13, 20.99], [-4.24, 2.13, 22.21], [-4.24, 6.38, 22.21], [-2.12, 8.5, 23.44], [-2.12, 4.28, 23.43], [-0.0, 6.38, 24.66], [-12.69, 2.12, 24.66], [-2.11, 2.17, 25.73], [-2.15, 6.39, 25.82], [-4.23, 8.45, 27.25], [-4.25, 4.37, 27.11], [-2.04, 2.19, 28.07], [-4.2, 2.23, 29.23], [-10.6, 6.38, 6.7], [-0.0, 6.38, 7.53], [-10.6, 0.02, 8.81], [-10.6, 4.23, 8.8], [-8.49, 6.38, 9.97], [-8.48, 2.13, 9.93], [-10.6, 2.13, 11.2], [-10.61, 6.38, 11.18], [-12.73, 0.0, 12.41], [-12.73, 4.26, 12.41], [-10.6, 6.38, 13.64], [-10.6, 2.13, 13.64], [-12.73, 2.13, 14.86], [-12.73, 6.38, 14.86], [-10.6, 0.0, 16.09], [-10.6, 4.26, 16.09], [-8.48, 6.38, 17.31], [-8.48, 2.13, 17.31], [-10.6, 2.13, 18.54], [-10.6, 6.38, 18.54], [-12.73, 0.0, 19.76], [-12.73, 4.26, 19.76], [-10.6, 6.38, 20.99], [-10.6, 2.13, 20.99], [-12.73, 2.13, 22.21], [-12.73, 6.38, 22.21], [-10.61, 8.48, 23.44], [-10.61, 4.26, 23.46], [-8.5, 6.37, 24.67], [-8.49, 2.12, 24.66], [-10.59, 2.07, 25.83], [-10.61, 6.37, 25.87], [-0.08, 8.37, 27.16], [-0.01, 4.46, 27.27], [-10.75, 1.88, 28.25], [-0.06, 2.25, 29.44], [-5.14, 4.7, 50.0], [-6.37, 2.58, 50.9], [-7.77, 2.58, 48.43], [-3.21, 4.71, 48.24], [-4.69, 4.71, 46.05], [-6.22, 2.58, 46.06], [-7.86, 2.58, 43.8], [-3.26, 4.71, 43.8], [-4.69, 4.71, 41.55], [-6.22, 2.58, 41.55], [-7.86, 2.58, 39.3], [-3.26, 4.71, 39.3], [-4.69, 4.71, 37.05], [-6.22, 2.58, 37.05], [-7.86, 2.52, 34.77], [-3.2, 4.76, 34.86], [-4.82, 4.88, 32.8], [-6.07, 2.56, 32.66], [-7.72, 2.83, 30.45], [-3.7, 4.77, 30.43], [-11.5, 4.7, 50.0], [-0.0, 2.58, 50.9], [-1.41, 2.58, 48.43], [-9.57, 4.71, 48.24], [-11.06, 4.71, 46.05], [-12.58, 2.58, 46.06], [-1.5, 2.58, 43.8], [-9.63, 4.71, 43.8], [-11.06, 4.71, 41.55], [-12.58, 2.58, 41.55], [-1.5, 2.58, 39.3], [-9.63, 4.71, 39.3], [-11.06, 4.71, 37.05], [-12.58, 2.58, 37.05], [-1.35, 2.66, 34.63], [-9.67, 4.62, 34.8], [-10.82, 4.88, 32.39], [-12.36, 2.63, 32.17], [-2.22, 2.47, 30.97], [-9.13, 5.37, 30.37], [-5.14, 0.45, 50.0], [-6.37, 6.83, 50.9], [-7.77, 6.84, 48.43], [-3.21, 0.45, 48.24], [-4.69, 0.45, 46.05], [-6.22, 6.84, 46.06], [-7.86, 6.84, 43.8], [-3.26, 0.46, 43.8], [-4.69, 0.45, 41.55], [-6.22, 6.84, 41.55], [-7.86, 6.84, 39.3], [-3.26, 0.46, 39.3], [-4.69, 0.45, 37.05], [-6.22, 6.84, 37.05], [-8.04, 6.82, 34.93], [-3.11, 0.5, 34.92], [-4.71, 0.28, 32.88], [-6.46, 6.9, 32.69], [-6.43, 7.13, 29.8], [-3.45, 8.48, 30.6], [-11.5, 0.45, 50.0], [-0.0, 6.83, 50.9], [-1.41, 6.84, 48.43], [-9.57, 0.45, 48.24], [-11.06, 0.45, 46.05], [-12.58, 6.84, 46.06], [-1.5, 6.84, 43.8], [-9.63, 0.46, 43.8], [-11.06, 0.45, 41.55], [-12.58, 6.84, 41.55], [-1.5, 6.84, 39.3], [-9.63, 0.46, 39.3], [-11.06, 0.45, 37.05], [-12.58, 6.84, 37.05], [-1.39, 6.85, 34.73], [-9.74, 0.47, 34.76], [-11.06, 0.32, 32.4], [-12.66, 6.75, 32.34], [-1.38, 6.48, 29.8], [-9.39, 0.49, 30.3]], "relaxed_positions_A": [[-6.36, 6.38, 6.7], [-8.48, 6.38, 7.53], [-6.36, 0.02, 8.81], [-6.36, 4.23, 8.8], [-4.24, 6.38, 9.97], [-4.24, 2.13, 9.93], [-6.36, 2.13, 11.2], [-6.36, 6.38, 11.18], [-8.48, 0.0, 12.41], [-8.48, 4.26, 12.41], [-6.36, 6.38, 13.64], [-6.36, 2.13, 13.64], [-8.48, 2.13, 14.86], [-8.48, 6.38, 14.86], [-6.36, 0.0, 16.09], [-6.36, 4.26, 16.09], [-4.24, 6.38, 17.31], [-4.24, 2.13, 17.31], [-6.36, 2.13, 18.54], [-6.36, 6.38, 18.54], [-8.48, 0.0, 19.76], [-8.48, 4.26, 19.76], [-6.36, 6.38, 20.99], [-6.36, 2.13, 20.99], [-8.48, 2.13, 22.21], [-8.48, 6.38, 22.21], [-6.37, 8.51, 23.46], [-6.37, 4.26, 23.45], [-4.26, 6.39, 24.64], [-4.25, 2.12, 24.65], [-6.38, 2.16, 25.83], [-6.37, 6.36, 25.82], [-8.44, 8.41, 27.18], [-8.52, 4.25, 27.22], [-6.3, 2.19, 28.2], [-10.56, 3.27, 30.13], [-2.12, 6.38, 6.7], [-4.24, 6.38, 7.53], [-2.12, 0.02, 8.81], [-2.12, 4.23, 8.8], [-0.0, 6.38, 9.97], [-12.72, 2.13, 9.93], [-2.12, 2.13, 11.2], [-2.12, 6.38, 11.18], [-4.24, 0.0, 12.41], [-4.24, 4.26, 12.41], [-2.12, 6.38, 13.64], [-2.12, 2.13, 13.64], [-4.24, 2.13, 14.86], [-4.24, 6.38, 14.86], [-2.12, 0.0, 16.09], [-2.12, 4.26, 16.09], [0.0, 6.38, 17.31], [0.0, 2.13, 17.31], [-2.12, 2.13, 18.54], [-2.12, 6.38, 18.54], [-4.24, 0.0, 19.76], [-4.24, 4.26, 19.76], [-2.12, 6.38, 20.99], [-2.12, 2.13, 20.99], [-4.24, 2.13, 22.21], [-4.24, 6.38, 22.21], [-2.12, 8.5, 23.45], [-2.12, 4.27, 23.44], [-0.01, 6.36, 24.65], [-12.7, 2.15, 24.68], [-2.12, 2.16, 25.75], [-2.15, 6.38, 25.8], [-4.26, 8.45, 27.22], [-4.24, 4.36, 27.13], [-2.02, 2.16, 28.08], [-4.2, 2.22, 29.29], [-10.6, 6.38, 6.7], [-0.0, 6.38, 7.53], [-10.6, 0.02, 8.81], [-10.6, 4.23, 8.8], [-8.49, 6.38, 9.97], [-8.48, 2.13, 9.93], [-10.6, 2.13, 11.2], [-10.61, 6.38, 11.18], [-12.73, 0.0, 12.41], [-12.73, 4.26, 12.41], [-10.6, 6.38, 13.64], [-10.6, 2.13, 13.64], [-12.73, 2.13, 14.86], [-12.73, 6.38, 14.86], [-10.6, 0.0, 16.09], [-10.6, 4.26, 16.09], [-8.48, 6.38, 17.31], [-8.48, 2.13, 17.31], [-10.6, 2.13, 18.54], [-10.6, 6.38, 18.54], [-12.73, 0.0, 19.76], [-12.73, 4.26, 19.76], [-10.6, 6.38, 20.99], [-10.6, 2.13, 20.99], [-12.73, 2.13, 22.21], [-12.73, 6.38, 22.21], [-10.6, 8.48, 23.46], [-10.6, 4.26, 23.46], [-8.49, 6.36, 24.66], [-8.5, 2.11, 24.67], [-10.6, 2.07, 25.87], [-10.61, 6.36, 25.85], [-0.09, 8.34, 27.14], [0.04, 4.43, 27.26], [-10.78, 1.8, 28.28], [-0.07, 2.22, 29.48], [-5.11, 4.73, 50.0], [-6.33, 2.6, 50.9], [-7.74, 2.61, 48.42], [-3.18, 4.74, 48.24], [-4.66, 4.74, 46.05], [-6.19, 2.61, 46.05], [-7.83, 2.61, 43.8], [-3.23, 4.74, 43.8], [-4.66, 4.74, 41.55], [-6.19, 2.61, 41.55], [-7.83, 2.61, 39.3], [-3.23, 4.74, 39.3], [-4.66, 4.74, 37.04], [-6.19, 2.61, 37.04], [-7.82, 2.54, 34.77], [-3.18, 4.78, 34.84], [-4.8, 4.92, 32.76], [-6.04, 2.6, 32.64], [-7.7, 2.92, 30.44], [-3.62, 4.88, 30.4], [-11.47, 4.73, 50.0], [0.03, 2.6, 50.9], [-1.37, 2.61, 48.42], [-9.54, 4.74, 48.24], [-11.02, 4.74, 46.05], [-12.55, 2.61, 46.05], [-1.47, 2.61, 43.8], [-9.59, 4.74, 43.8], [-11.02, 4.74, 41.55], [-12.55, 2.61, 41.55], [-1.47, 2.61, 39.3], [-9.59, 4.74, 39.3], [-11.02, 4.74, 37.04], [-12.55, 2.61, 37.04], [-1.35, 2.68, 34.65], [-9.65, 4.62, 34.78], [-10.78, 4.89, 32.38], [-12.35, 2.63, 32.2], [-2.22, 2.51, 31.0], [-9.19, 5.41, 30.28], [-5.11, 0.48, 50.0], [-6.33, 6.86, 50.9], [-7.74, 6.86, 48.42], [-3.18, 0.48, 48.24], [-4.66, 0.48, 46.05], [-6.19, 6.87, 46.05], [-7.83, 6.87, 43.8], [-3.23, 0.48, 43.8], [-4.66, 0.48, 41.55], [-6.19, 6.87, 41.55], [-7.83, 6.87, 39.3], [-3.23, 0.48, 39.3], [-4.66, 0.48, 37.04], [-6.19, 6.87, 37.04], [-8.03, 6.83, 34.94], [-3.1, 0.52, 34.89], [-4.7, 0.31, 32.84], [-6.47, 6.93, 32.66], [-6.52, 7.19, 29.78], [-3.41, 8.46, 30.55], [-11.47, 0.48, 50.0], [0.03, 6.86, 50.9], [-1.37, 6.86, 48.42], [-9.54, 0.48, 48.24], [-11.02, 0.48, 46.05], [-12.55, 6.87, 46.05], [-1.47, 6.87, 43.8], [-9.59, 0.48, 43.8], [-11.02, 0.48, 41.55], [-12.55, 6.87, 41.55], [-1.47, 6.87, 39.3], [-9.59, 0.48, 39.3], [-11.02, 0.48, 37.04], [-12.55, 6.87, 37.04], [-1.37, 6.87, 34.73], [-9.69, 0.5, 34.76], [-11.02, 0.33, 32.43], [-12.62, 6.77, 32.35], [-1.27, 6.53, 29.8], [-9.31, 0.56, 30.35]], "largest_force_eV_per_A": 0.025}, "notes_on_the_results": {"warnings": ["r²SCAN inverts InGaSb₂'s bands, at least with spin–orbit coupling, so its shifts are those of its p and s levels at Γ, which were told apart once beforehand. Its edges are less sure for that.", "In r²SCAN's narrower gaps the two crystals' bands overlap, so charge that passes between them may make the offsets too small.", "The joined cell has rearranged, moving an atom of Cu in SrCuAs by 2.4 Å and an atom of In in InGaSb₂ by 1.4 Å, and another search could end elsewhere.", "The crystals have begun to react or mix, and the values include that. These atoms have lost at least half of their shortest bonds to their own crystal, and are bonded to the other: 1 Cu of SrCuAs (from As to Sb)."]}, "run_times": ["structure search with the learned potential PET-MAD and D3 (188 atoms): 310 s on 16 vCPUs (AMD EPYC).", "r²SCAN+rVV10 potentials and edges of a bulk crystal in our DFT code, 2 runs (4 to 6 atoms): 4 to 8 s each on 16 vCPUs (AMD EPYC).", "HSE06 band edges of a bulk crystal in our DFT code, 2 runs (4 to 6 atoms): 6 to 10 s each on 16 vCPUs (AMD EPYC).", "r²SCAN+rVV10 relaxation of a slab in our DFT code, 5 runs (80 to 188 atoms): 41 to 819 s each on 16 vCPUs (AMD EPYC, Intel Xeon).", "r²SCAN+rVV10 single point of a slab in our DFT code, 4 runs (80 to 188 atoms): 85 to 893 s each on 16 vCPUs (Intel Xeon).", "r²SCAN+rVV10 single point of a slab in our DFT code (188 atoms): 420 s on 60 vCPUs (Intel Xeon)."]}